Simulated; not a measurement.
{"formula": "V7S12", "space_group": "C2/m", "property": "a calculation that gave no result", "of": {"calculation": "small strains"}, "method": {"name": "small strains, for the crystal as relaxed in r²SCAN+rVV10", "program": "The DFT code for the ground state"}, "notes": ["The remaining notes are on the crystal's structure and ground state.", "Without a U, r²SCAN+rVV10 can turn an insulating sulfide or selenide with moments into a metal, as r²SCAN did GaV₄S₈ in our tests, though most such metals had no gap in HSE06 either.", "r²SCAN+rVV10 can give a metal moments that are too large, or that the real one lacks, and can choose the wrong order.", "r²SCAN's large moments on V made several metals' volumes over 5% too large in our tests."], "structure": {"cell": {"a": 5.541, "b": 9.579, "c": 12.07, "beta": 98.89}, "sites": [["V", "2a", 0, 0, 0], ["V", "4i", 0.0817, 0, 0.2514], ["V", "8j", 0.0864, 0.3325, 0.2507], ["S", "4i", 0.2086, 0, 0.6271], ["S", "4i", 0.2899, 0, 0.8728], ["S", "8j", 0.2087, 0.166, 0.128], ["S", "8j", 0.209, 0.3348, 0.6277]], "relaxed_in": "r²SCAN+rVV10", "starting_structure": "a guess, made by putting other elements into another crystal's structure, and relaxing or resizing it with learned potentials"}, "ground_state": {"method": "r²SCAN+rVV10", "program": "dft", "energy_above_hull_meV_per_atom": 33, "magnetic_order": "antiferromagnetic"}, "notes_on_the_results": {"notes": ["A strained cell's electrons did not reach self-consistency."]}, "run_times": {"this_calculation": ["r²SCAN+rVV10 relaxation in a fixed cell for the elastic constants, 7 runs (38 atoms, 200 k-points, spin-polarised): from 12 min (6 steps) to 35 min (7 steps) on 16 vCPUs (AMD EPYC), summing to 2.3 h.", "r²SCAN+rVV10 relaxation in a fixed cell for the elastic constants, with its SCF unconverged, 4 runs (38 atoms, 200 k-points, spin-polarised, 2 steps): 27 to 50 min each on 16 vCPUs (AMD EPYC), summing to 2.6 h.", "Together these used 77 vCPU-hours."]}}